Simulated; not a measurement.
{"film": "amorphous In–Zn oxide (In:Zn = 1:2)", "defect": "an oxygen vacancy", "series": "Oxygen vacancies in amorphous In–Zn oxide (In:Zn = 1:2), from site to site", "method": "Plane-wave PAW DFT in our DFT code, at the one k-point (¼, ¼, ¼) and at the film's own fixed lattice. r²SCAN found the structures, with the middle of a smooth cutoff at 330 eV in the searches and then at 540 eV. HSE06, DD-PBE0 and HISS are single points at those structures, at 510 eV. DD-PBE0 has 1/ε∞ = 0.249 of exact exchange, by the film's calculated ε∞, and HISS is a double range-separated hybrid. An even number of electrons was relaxed without spin, and then tested for a lower magnetic state in r²SCAN, but in the hybrids only at saddles with a narrow gap. \"HSE06, relaxed\" is no single point, but has each structure converged again in HSE06. At each charge DFT relaxed starting structures about the site, and for a full shell that stayed there a learned potential proposed more. The lowest form at the site was taken, which needn't be the lowest in the cell. Where hops were searched, it then settled, step by step, into any lower minimum that it reaches with its electrons kept, either over less than 0.2 eV or, if that minimum is no hop away, by a way no higher than its lowest hop. Values are for the settled form unless they say otherwise. A vacancy lies at that O site of the perfect film which is left over when all O are matched to those by the least movement, so it can move while trapped electrons stay on some of the same metals. An ionised one often settles at another site, and its main level then includes that move. Annealing, which wasn't done, would let an ionised one find lower sites and the glass close up further about it, and so raise its levels. A hop moves an O or H by over 1.5 Å to another site, or changes what an H is bonded to. It keeps any trapped electrons at every minimum and saddle on its way, and in r²SCAN has a barrier back of at least 0.15 eV. Its barrier is r²SCAN's highest saddle over the start, with no zero-point energy or correction for images. Where it has several, those within 0.1 eV of that one were tested too, and some lower ones, as where its prefactor is large. Its rate adds the waiting time over any of them that lengthens the wait by a quarter or more in some method. An untested one may still be the slowest. A rate is along that one way, and counts no time in any minimum but the start. A hop's end may fall further. A single hop may be undone, so these aren't the activation energies of diffusion. Climbing-image nudged elastic bands (NEBs) ran towards the likeliest neighbouring minima. A saddle was sought at each hump, and any that converged was relaxed down both sides, until saddles, or NEBs with no hump, joined the two ends, or a few rounds had run. The lowest hops found are given, with each sort of end in turn. Rates are from harmonic transition-state theory with quantum modes and no thermal expansion, times Skodje and Truhlar's tunnelling factor for a parabolic barrier. A prefactor is one saddle's rate divided by exp(−barrier/kT), so it includes the zero-point energy, which the barrier leaves out. Every method's rate has r²SCAN's prefactor, in which any other mode within 15 cm⁻¹ of zero counts as 15. The modes are the whole cell's, at the lower cutoff. Structures and charges are r²SCAN's. In, Ga and Zn count as bonded to O within 2.65, 2.35 and 2.5 Å, and to H within 2.45, 2.2 and 2.25. A bond to O is broken or made if it passes that by 0.15 Å on both sides. Coordinates are in Å from the O, the vacant site, the H or the middle of two H.", "film's_making": "The film is modelled by 7 cubic, periodic and stoichiometric cells of 156 atoms, with no surface and no hydrogen of their own. A learned potential cooled each from a melt, at 10 K/ps from 1,900 to 700 K, at no pressure. 1 more of this film's cells was dropped for beginning to crystallise. r²SCAN relaxed the cells to zero pressure, though a cube keeps a shear stress of about 1 GPa, and aged them: it put a vacancy (neutral, and +2) or a proton at each O, or a hydride beside each metal atom, relaxed, undid that and relaxed again, and kept any form that was over 0.04 eV lower with no O–O or metal–metal bond. A wider search can still find lower ones. A sputtered or ALD film isn't made so, and its structure may differ.", "known_errors": "At 34 sites r²SCAN's search was repeated with twice the effort and another seed. Of their 50 lowest barriers, 37 stayed within 0.05 eV. The rest moved by a median of 24%, and three several-fold, mostly as the defect began in another form. At the full cutoff and with opposite finite differences, 12 hops' r²SCAN prefactors moved by 0.08 of a decade (root mean square; 20%), but the harmonic approximation itself wasn't tested. Converged again in cells eight times as large, in r²SCAN at the lower cutoff, 61 barriers moved by 0.10 eV (root mean square; 12% of their mean), and most where the defect rearranges the film widely. Nine more had saddles whose filled level lay over r²SCAN's conduction edge or within 0.3 eV of it, and at least four of those ionised. Even with their electrons kept at the defect, the nine fell by 25% on average (17% in HSE06 at those structures), and two by over 75%. At the same structures, 31 r²SCAN barriers differed in VASP by 0.05 eV (root mean square; 6%). Against the RPA at the same structures, 36 barriers of defects with H were on average 12% lower in r²SCAN, and 7 to 8% in HSE06 and DD-PBE0, while HISS's scattered by 12%. For 24 of bare vacancies, the root mean square difference was 5% in HSE06 and DD-PBE0, 10% in r²SCAN and 14% in HISS. ", "lab_check": "We found no measured barrier or rate that is known to be this defect's, so these values are unchecked. Models of films' anneals and transistors' drift that were built on like calculations have missed their tests against measurements.", "cell": {"atoms": "In24 Zn48 O84", "side_Å": 12.53, "film's_density_g/cm³": 6.17}, "site": "cell 2, site 138 (InZn3), an O that was chosen at random, apart from its cell's others, but its defect then led to a lower form of the cell, in which it needn't be a typical one", "charges": [{"charge": "+2", "start": {"vacant_O_site_in_the_perfect_film": {"its_metals_(and_how_many_O_each_has)": "Zn at 2.00 Å (4 O), Zn at 2.00 Å (4 O), In at 2.08 Å (5 O), Zn at 2.19 Å (4 O)", "Bader_charge_e": -1.28, "electron's_potential_energy_over_the_mean_at_O_eV": -0.02}}, "search": "11 relaxations at neighbouring places, 23 NEBs and 25 saddles", "hops": [{"hop": "the vacancy moves", "saddles_on_the_way": 3, "film's_change": {"furthest_move": "O by 2.82 Å", "move_over_0.5_Å": "3 O, 2 Zn and 1 In", "bonds_broken": "1 In–O and 6 Zn–O", "bonds_made": "2 In–O and 3 Zn–O"}, "saddle": {"its_unstable_mode_moves_most": "O", "moving_O's_metals": "In at 2.03 Å (5 O), Zn at 2.05 Å (4 O), Zn at 2.15 Å (4 O), Zn at 2.41 Å (4 O)", "atoms_within_3.5_Å_of_the_moving_O_xyz": "O 0.00 0.00 0.00; In 0.87 -1.16 -1.42; Zn -1.17 -1.09 1.28; Zn 0.04 1.33 1.70; Zn 1.55 1.76 -0.58; Zn -2.33 -0.01 -1.00; O -1.74 0.66 2.12; O 1.25 1.06 -2.34; O 0.30 2.83 0.45; O -2.48 -1.80 0.06; O 0.15 -1.76 2.58; O 0.92 -3.02 -0.25; O -2.05 1.95 -1.56; O 1.66 1.02 2.76; Zn -1.58 3.06 -0.04", "imaginary_wavenumber_cm⁻¹": 99}, "end": {"metals_about_the_emptied_site": "InZn3"}, "end_over_the_start_eV": {"r²SCAN": -0.17, "HSE06": -0.12, "DD-PBE0": -0.12, "HISS": -0.07, "HSE06, relaxed": -0.15}, "barrier_eV": {"r²SCAN": 0.58, "HSE06": 0.64, "DD-PBE0": 0.65, "HISS": 0.81, "HSE06, relaxed": 0.63}, "barrier's_range_across_methods": {"eV": 0.23, "percent_of_their_mean": 35}, "zero-point_change_eV": -0.06, "other_saddles_that_slow_it": [{"over_r²SCAN's_highest_eV": {"r²SCAN": -0.09, "HSE06": -0.1, "DD-PBE0": -0.1, "HISS": -0.12}, "imaginary_wavenumber_cm⁻¹": 82, "zero-point_change_eV": -0.05, "prefactor_THz": {"100 °C": 110.0, "250 °C": 100.0, "400 °C": 96.0}}], "rates": {"100 °C": {"prefactor_THz": 210.0, "log10_of_the_rate_per_second": {"r²SCAN": 6.4, "HSE06": 5.6, "DD-PBE0": 5.5, "HISS": 3.3, "HSE06, relaxed": 5.8}, "range_in_decades": 3.1}, "250 °C": {"prefactor_THz": 180.0, "log10_of_the_rate_per_second": {"r²SCAN": 8.5, "HSE06": 8.0, "DD-PBE0": 7.9, "HISS": 6.4, "HSE06, relaxed": 8.1}, "range_in_decades": 2.2}, "400 °C": {"prefactor_THz": 170.0, "log10_of_the_rate_per_second": {"r²SCAN": 9.7, "HSE06": 9.3, "DD-PBE0": 9.3, "HISS": 8.1, "HSE06, relaxed": 9.4}, "range_in_decades": 1.7}}, "notes": ["Its rates count the other saddle given too, while the barrier and the prefactor beside them are those of r²SCAN's highest alone. A height over it is from single points at both saddles, as the search left them, with spin tested only at a narrow gap. Relaxed HSE06 takes HSE06's."]}, {"hop": "the vacancy moves", "saddles_on_the_way": 4, "film's_change": {"furthest_move": "O by 2.72 Å", "move_over_0.5_Å": "5 O, 3 In and 4 Zn", "bonds_broken": "3 In–O and 6 Zn–O", "bonds_made": "4 In–O and 5 Zn–O"}, "saddle": {"its_unstable_mode_moves_most": "O", "moving_O's_metals": "Zn at 1.90 Å (4 O), Zn at 2.13 Å (4 O), In at 2.15 Å (6 O)", "atoms_within_3.5_Å_of_the_moving_O_xyz": "O 0.00 0.00 0.00; Zn 0.83 0.74 1.54; Zn -0.56 -1.82 0.95; In -1.19 -0.45 -1.74; Zn -0.35 2.29 -0.95; O -1.24 -2.46 -0.75; O -2.78 0.44 -0.73; O -1.99 -1.01 2.04; O 0.67 -1.35 -2.65; O -0.55 1.84 2.39; Zn -2.13 1.99 1.25; O 2.71 0.90 1.45; O 1.42 2.87 -0.44; O -0.89 1.69 -2.69", "imaginary_wavenumber_cm⁻¹": 70}, "end": {"metals_about_the_emptied_site": "Zn4"}, "end_over_the_start_eV": {"r²SCAN": 0.64, "HSE06": 0.69, "DD-PBE0": 0.7, "HISS": 0.8, "HSE06, relaxed": 0.67}, "barrier_eV": {"r²SCAN": 1.07, "HSE06": 1.28, "DD-PBE0": 1.28, "HISS": 1.56, "HSE06, relaxed": 1.27}, "barrier's_range_across_methods": {"eV": 0.49, "percent_of_their_mean": 38}, "zero-point_change_eV": -0.11, "rates": {"100 °C": {"prefactor_THz": 8500.0, "log10_of_the_rate_per_second": {"r²SCAN": 1.5, "HSE06": -1.3, "DD-PBE0": -1.3, "HISS": -5.1, "HSE06, relaxed": -1.2}, "range_in_decades": 6.6}, "250 °C": {"prefactor_THz": 6200.0, "log10_of_the_rate_per_second": {"r²SCAN": 5.5, "HSE06": 3.5, "DD-PBE0": 3.5, "HISS": 0.8, "HSE06, relaxed": 3.6}, "range_in_decades": 4.7}, "400 °C": {"prefactor_THz": 5400.0, "log10_of_the_rate_per_second": {"r²SCAN": 7.7, "HSE06": 6.2, "DD-PBE0": 6.2, "HISS": 4.1, "HSE06, relaxed": 6.2}, "range_in_decades": 3.6}}, "notes": ["Its prefactor is unusually large, as the modes are much softer at the saddle. The harmonic rate may be too high, or another of its saddles may limit it."]}, {"hop": "the vacancy moves", "saddles_on_the_way": 1, "film's_change": {"furthest_move": "O by 3.65 Å", "move_over_0.5_Å": "5 O and 2 Zn", "bonds_broken": "2 In–O and 6 Zn–O", "bonds_made": "2 In–O and 4 Zn–O"}, "saddle": {"its_unstable_mode_moves_most": "O", "moving_O's_metals": "Zn at 1.91 Å (4 O), In at 2.04 Å (5 O), Zn at 2.48 Å (5 O)", "atoms_within_3.5_Å_of_the_moving_O_xyz": "O 0.00 0.00 0.00; Zn -0.33 0.14 1.88; In 1.55 1.32 -0.17; Zn 0.97 -0.87 -2.11; O -0.21 -1.93 1.87; O -0.22 2.76 0.02; O 2.59 -0.46 -0.97; O -0.81 -1.72 -2.17; Zn 1.03 -2.76 0.72; In -2.72 -0.88 -1.27; Zn -2.01 2.58 -0.64; O -2.73 1.14 -1.76; O 1.17 0.67 3.18", "imaginary_wavenumber_cm⁻¹": 57}, "end": {"metals_about_the_emptied_site": "InZn3"}, "end_over_the_start_eV": {"r²SCAN": 0.07, "HSE06": 0.15, "DD-PBE0": 0.15, "HISS": 0.28, "HSE06, relaxed": 0.12}, "barrier_eV": {"r²SCAN": 1.27, "HSE06": 1.32, "DD-PBE0": 1.32, "HISS": 1.37, "HSE06, relaxed": 1.32}, "barrier's_range_across_methods": {"eV": 0.1, "percent_of_their_mean": 7}, "zero-point_change_eV": 0.02, "rates": {"100 °C": {"prefactor_THz": 14.0, "log10_of_the_rate_per_second": {"r²SCAN": -4.0, "HSE06": -4.7, "DD-PBE0": -4.7, "HISS": -5.3, "HSE06, relaxed": -4.6}, "range_in_decades": 1.3}, "250 °C": {"prefactor_THz": 16.0, "log10_of_the_rate_per_second": {"r²SCAN": 1.0, "HSE06": 0.5, "DD-PBE0": 0.5, "HISS": 0.1, "HSE06, relaxed": 0.5}, "range_in_decades": 0.9}, "400 °C": {"prefactor_THz": 17.0, "log10_of_the_rate_per_second": {"r²SCAN": 3.7, "HSE06": 3.3, "DD-PBE0": 3.3, "HISS": 3.0, "HSE06, relaxed": 3.4}, "range_in_decades": 0.7}}}]}, {"charge": "0", "start": {"vacant_O_site_in_the_perfect_film": {"its_metals_(and_how_many_O_each_has)": "Zn at 2.00 Å (4 O), Zn at 2.00 Å (4 O), In at 2.08 Å (5 O), Zn at 2.19 Å (4 O)", "Bader_charge_e": -1.28, "electron's_potential_energy_over_the_mean_at_O_eV": -0.02}, "trapped_electrons": {"of_the_highest_filled_level": "In with 4 O has 21% (and gains 0.78 e), Zn with 3 O has 15% (and gains 0.34 e)", "closest_of_those_metals": "In–Zn at 2.93 Å, against 3.35 in the perfect film"}}, "search": "12 relaxations at neighbouring places, 16 NEBs and 21 saddles", "ionising": "It can give electrons to the conduction band. In r²SCAN the lowest such way found has its top 0.36 eV over the start. That is only an upper bound, and has no rate, since the band lies well over its true edge at this k-point. That way is lower than any hop that was found at this charge, so in r²SCAN it would probably ionise first.", "hops": [{"hop": "the vacancy moves", "saddles_on_the_way": 2, "at_the_highest": "a rearrangement on the way", "film's_change": {"furthest_move": "O by 3.18 Å", "move_over_0.5_Å": "1 O, 2 Zn and 1 In", "bonds_broken": "1 In–O and 5 Zn–O", "bonds_made": "5 Zn–O"}, "saddle": {"its_unstable_mode_moves_most": "O", "moving_O's_metals": "Zn at 1.93 Å (4 O), In at 2.14 Å (4 O), Zn at 2.26 Å (4 O), Zn at 2.28 Å (4 O)", "atoms_within_3.5_Å_of_the_moving_O_xyz": "O 0.00 0.00 0.00; Zn 1.59 0.49 0.98; In -0.47 0.07 -2.09; Zn -1.07 1.76 0.93; Zn 0.18 -2.01 1.06; O -1.28 -1.12 2.02; O 2.12 -1.57 0.91; O 0.43 1.72 2.17; O -2.45 -0.45 -1.32; Zn -2.69 -0.51 0.68; Zn 0.28 2.67 -1.63; Zn -0.25 0.19 3.27; O 1.47 -1.30 -2.74; O -1.01 3.34 -0.23", "imaginary_wavenumber_cm⁻¹": 53}, "end": {"trapped_electrons": {"of_the_highest_filled_level": "Zn with 3 O has 13% (and gains 0.34 e), In with 4 O has 13% (and gains 0.53 e), Zn with 3 O has 11% (and gains 0.31 e)", "closest_of_those_metals": "In–Zn at 2.65 Å, against 2.99 in the perfect film"}, "metals_about_the_emptied_site": "InZn3"}, "end_over_the_start_eV": {"r²SCAN": 0.52, "HSE06": 0.46, "DD-PBE0": 0.47, "HISS": 0.53}, "barrier_eV": {"r²SCAN": 1.69, "HSE06": 1.71, "DD-PBE0": 1.73, "HISS": 1.85}, "barrier's_range_across_methods": {"eV": 0.16, "percent_of_their_mean": 9}, "zero-point_change_eV": -0.01, "rates": {"100 °C": {"prefactor_THz": 18.0, "log10_of_the_rate_per_second": {"HSE06": -9.9, "DD-PBE0": -10.1, "HISS": -11.7}, "range_in_decades": 1.8}, "250 °C": {"prefactor_THz": 19.0, "log10_of_the_rate_per_second": {"HSE06": -3.2, "DD-PBE0": -3.3, "HISS": -4.5}, "range_in_decades": 1.3}, "400 °C": {"prefactor_THz": 20.0, "log10_of_the_rate_per_second": {"HSE06": 0.5, "DD-PBE0": 0.4, "HISS": -0.6}, "range_in_decades": 1.0}}, "notes": ["At the saddle, in r²SCAN, the highest filled level lies over the conduction edge or within 0.3 eV of it, so in a larger cell the band may take its electrons.", "At the saddle, a run in relaxed HSE06 failed."]}], "notes": ["At the start, relaxing in HSE06 led to another structure, with a move of 0.7 Å, so that has no value."]}], "note_on_the_runs": "A run of rough relaxations has up to four, with the time of all and the steps of the longest.", "run_times": ["rough r²SCAN relaxations of a search, in our DFT code, 17 runs (155 atoms): 137 to 1,234 s each on 4 vCPUs (AMD EPYC, Intel Xeon).", "rough r²SCAN bands, with their saddles and descents, in our DFT code, 89 runs (155 atoms): 70 to 2,954 s each on 8 vCPUs (AMD EPYC, AMD EPYC 9755, Intel Xeon).", "rough r²SCAN bands, with their saddles and descents, in our DFT code, 42 runs (155 atoms): 192 to 6,637 s each on 4 vCPUs (AMD EPYC, Intel Xeon).", "r²SCAN saddle search and single point, in our DFT code, 5 runs (155 atoms): 13 to 18 s each on one H100.", "single points in HSE06, DD-PBE0, HISS, with the search for lower states, in our DFT code, 8 runs (155 atoms): 34 to 91 s each on one H100.", "HSE06 saddle search and single point, in our DFT code, 3 runs (155 atoms): 25 to 27 s each on one H100.", "r²SCAN relaxation and single point, in our DFT code, 4 runs (155 atoms): 12 to 24 s each on one H100.", "HSE06 relaxation and single point, in our DFT code, 4 runs (155 atoms): 20 to 32 s each on one H100.", "the whole cell's rough r²SCAN force constants, by finite differences, in our DFT code, 8 runs (155 atoms): 140 to 214 s each on one H100.", "single points in r²SCAN, HSE06, DD-PBE0, HISS, with the search for lower states, in our DFT code, 3 runs (155 atoms): 36 to 38 s each on one H100."]}